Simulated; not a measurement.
{"formula": "CuAu6Al", "space_group": "I4/mmm", "property": "plasma frequency and Fermi velocity", "method": {"name": "r²SCAN", "program": "The DFT code and BoltzTraP2 26.3.1", "known_error": "In our tests on 28 metals, its plasma frequencies missed the measured ones by 13% in the median and were mostly too high, most of all in the magnets Fe and FeSn, at 1.7 and 2.6 times the measured."}, "notes": ["BoltzTraP2 interpolated the bands from 351 irreducible k-points. The sums over the Fermi surface are at 300 K, without spin–orbit coupling. The plasma frequency is Drude's, unscreened. All electrons are taken to have one mean free path λ, which isn't calculated. Correlations that make electrons heavier are left out."], "structure": {"cell": {"a": 4.104, "c": 15.532}, "sites": [["Cu", "2a", 0, 0, 0], ["Au", "4e", 0, 0, 0.248], ["Au", "8g", 0, 0.5, 0.1118], ["Al", "2b", 0, 0, 0.5]], "relaxed_in": "r²SCAN", "starting_structure": "a guess, made by putting other elements into another crystal's structure, and relaxing or resizing it with learned potentials"}, "values": {"plasma_frequency_eV": 7.05, "rms_fermi_velocity_1e5_m_per_s": 11.5, "resistivity_times_mean_free_path_1e-16_ohm_m2": 12.1, "lowest_plasma_frequency_eV": 5.92, "highest_plasma_frequency_eV": 7.55, "resistivity_times_mean_free_path_along_best_axis_1e-16_ohm_m2": 10.6, "resistivity_times_mean_free_path_along_worst_axis_1e-16_ohm_m2": 16.7}, "ground_state": {"method": "r²SCAN", "program": "dft", "energy_above_hull_meV_per_atom": 0, "magnetic_order": "none"}, "notes_on_the_results": {"notes": ["The plasma frequency is 7.55 eV in the ab plane and 5.92 along c, with a root mean square of 7.05. On their own k-mesh, these sums have 0.23 states per eV and atom at the Fermi level.", "The resistivity times λ is 10.6 × 10⁻¹⁶ Ω m² in the ab plane and 16.7 along c, with a harmonic mean of 12.1."]}, "run_times": {"this_property": ["r²SCAN single point with band energies, 2 runs (8 atoms, 400 k-points): 15 s (bands at 60 k-points) and 25 s (bands at 161 k-points) on 4 vCPUs (AMD EPYC).", "r²SCAN single point with band energies, 3 runs (8 atoms, 400 k-points): from 14 s to 28 s (both of those: bands at 320 k-points) on 16 vCPUs, summing to 57 s.", "BoltzTraP2, band interpolation and Boltzmann transport, 3 runs (8 atoms, 5 bands): from 19 s (60 irreducible k-points) to 23 s (351 irreducible k-points) on 4 vCPUs (AMD EPYC), summing to 62 s.", "Together these used 22 vCPU-minutes."]}}